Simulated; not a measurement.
{"material": "P31c Si₃N₄(10-10) on Fm-3m CaF₂(110)", "family": "junctions of semiconductors and insulators", "design": {"substrate": "CaF2", "film": "Si3N4 P31c", "fit": 1}, "method": "One abrupt interface between two stoichiometric slabs in vacuum, at 0 K, with the film strained to the substrate. Indices are on the axes of each space group's standard setting. Each crystal was relaxed beforehand in r²SCAN+rVV10 in VASP. The learned potential PET-MAD ranked its faces and endings, and with D3 chose the arrangement, and but for magnetic metals and some other magnets set the film's thinning and inner displacements and each slab's far face, which DFT holds as they are. r²SCAN+rVV10 in our DFT code (PAW, 480 eV, dipole correction) relaxed up to 6 Å on each side of the interface, and the same atoms of each slab alone, for up to three pairs of endings. The values are those of the pair with the highest work of separation less the cost of its two cuts, which is the potential's less what the bare slabs gain in DFT. Band edges are those of the unstrained bulk crystals in HSE06, plus any spin–orbit shift from r²SCAN in VASP, lined up by the atoms' potentials in each slab's middle, and followed to the interface along any field there.", "check_against_measurements": {"summary": "The valence offsets were compared with published measurements on 103 pairs, whatever face was measured, and the conduction offsets on 40, many of them derived from measured gaps. They were 0.91 and 0.93 eV off (root mean square). Half of the valence offsets were within 0.38 eV, but 19 missed by over 1 eV, and the worst by 3.9 eV. Sorted afterwards, those with a face that is said to be made neutral by a partly filled plane, or with a warning of a field, did no better than predicting no change, and those with a gap of over 6 eV were about 1.2 eV off. The work and the dipole are unchecked. About a fifth of the library was added after this comparison: most of its magnets, ordered alloys and semimetals, every crystal of over 24 atoms, and those with Pr, Nd or a noble gas.", "properties": {"valence offset": {"bar": "missed, with a mean error in a change of 0.92 eV, against a bar of 0.35 and 1.76 for predicting no change", "least_change_taken_as_resolved": "0.95 eV"}, "conduction offset": {"bar": "missed, with a mean error in a change of 0.70 eV, against a bar of 0.35 and 1.42 for predicting no change", "least_change_taken_as_resolved": "0.95 eV"}}}, "known_limit": "Our DFT code often warns that a k-mesh, which is shifted off Γ, lacks the crystal's symmetry. For 107 bulk crystals with that warning, the HSE06 gaps were within 0.1 eV of VASP's. Its effect on the slabs is untested.", "warnings": ["Only those faces of Si₃N₄ that have small cells were tried, so it may have one of lower energy.", "Nothing tests how far the two crystals would react in time, or whether this interface could be grown. Other faces, endings or oxygen contents can give very different values."], "caution": "Some of these results are doubtful; see the notes after them.", "substrate": {"formula": "CaF2", "space_group": "Fm-3m", "lattice_lengths_A": [5.427, 5.427, 5.427], "face": "(110)", "cells_in_the_ending": 1, "outer_planes_before_relaxing": "CaF₂, CaF₂ at 1.9 Å", "on_the_relaxed_bare_face": "each element's outermost atom lies at a depth of 0.0 Å for F and 0.2 Å for Ca", "hse06_gap_eV": 9.49, "r2scan_rvv10_gap_without_spin_orbit_coupling_eV": 7.94, "spin_orbit_coupling_included": false, "bare_ionisation_energy_eV": 8.77, "bare_electron_affinity_eV": -0.72}, "film": {"formula": "Si3N4", "space_group": "P31c", "lattice_lengths_A": [7.744, 7.744, 5.614], "face": "(10-10)", "cells_in_the_ending": 1, "outer_planes_before_relaxing": "Si, SiN at 0.7 Å, N₄ at 1.2 Å, Si at 1.7 Å (the cut goes through a plane of Si₂, and leaves it partly filled, with Si)", "on_the_relaxed_bare_face": "each element's outermost atom lies at a depth of 0.0 Å for Si and 0.2 Å for N", "note": "The lattice lengths are the unstrained crystal's, and the bare levels the strained film's.", "hse06_gap_eV": 6.14, "r2scan_rvv10_gap_without_spin_orbit_coupling_eV": 5.31, "spin_orbit_coupling_included": false, "bare_ionisation_energy_eV": 6.43, "bare_electron_affinity_eV": 0.29}, "fit": "1 cell of Si₃N₄(10-10) on 2 of CaF₂(110), with [0001] along [001], in 41.6 Å² and 144 atoms; the film is strained by −0.9% and −3.3% in the plane and +1.4% along its normal", "values": {"valence_offset_eV": 3.79, "conduction_offset_eV": 0.44, "work_of_separation_J_per_m2": 1.81, "shortest_distance_across_A": 1.62, "interface_dipole_eV": 1.44, "alignment": "staggered (type II), with the lower conduction edge in CaF₂ and the higher valence edge in Si₃N₄"}, "standard_errors": {}, "definitions": {"valence_offset_eV": "The film's valence edge less the substrate's.", "conduction_offset_eV": "The film's conduction edge less the substrate's.", "work_of_separation_J_per_m2": "The energy to part the interface into two relaxed slabs, with the film still strained.", "shortest_distance_across_A": "The shortest distance between an atom of the substrate and one of the film.", "interface_dipole_eV": "How far joining raises the film's levels against the substrate's, from where a common vacuum level puts them."}, "search": ["the learned potential PET-MAD, with D3's dispersion, relaxed 32 placings of 2 pairs of endings, and has a work of separation of 2.00 J/m² for this one", "CaF₂ ends, before relaxing and in one cell of its face, in CaF₂, CaF₂ at 1.9 Å", "Si₃N₄ ends, before relaxing and in one cell of its face, in Si, SiN at 0.7 Å, N₄ at 1.2 Å, Si at 1.7 Å (the cut goes through a plane of Si₂, and leaves it partly filled, with Si)"], "other_endings": ["in the same DFT with Si₃N₄ ending in N₂, Si₂N at 0.5 Å, Si at 1.1 Å, Si at 1.7 Å (the cut goes through a plane of N₄, and leaves it partly filled, with N₂), which ranks 0.26 J/m² behind: valence offset +4.01 eV, conduction offset +0.66 eV, dipole +3.58 eV and work of separation 1.43 J/m², with a bare ionisation energy of 8.34 eV for Si₃N₄ and Si–F nearest across (its joined cell's furthest atom, of F, moved 3.20 Å; less sure, for a rearranged joined cell and the start of a reaction or of mixing)"], "bonding": "shortest distance across 1.62 Å (Si–F, the film's atom first); contacts within 1.17 times their covalent radii and 0.7 Å of both atoms' shortest: Si–F 2.4 per nm² at 1.62 Å, N–Ca 4.8 per nm² at 2.36–2.61 Å, Si–Ca 2.4 per nm² at 3.30 Å", "structure": {"cell_A": [[0.0, 5.427, 0.0], [-7.675, 0.0, 0.0], [0.0, 0.0, 51.84]], "symbols": "Ca F F Ca F F Ca F F Ca F F Ca F F Ca F F Ca F F Ca F F Ca F F Ca F F Ca F F Ca F F Ca F F Ca F F Ca F F Ca F F Ca F F Ca F F Ca F F Ca F F Si Si N N N N N Si Si Si Si N N N N N N Si Si Si Si N N N N N Si Si Si Si N N N N N Si Si Si Si N N N N N N Si Si Si Si N N N N N Si Si Si Si N N N N N Si Si Si Si N N N N N N Si Si Si Si N N N N N Si Si", "substrate_atoms": 60, "positions_from_the_learned_potential_A": [[-1.92, 2.71, 6.76], [-3.83, 4.0, 6.58], [-3.83, 1.43, 6.57], [-3.84, 5.43, 8.43], [-1.92, 1.35, 8.54], [-1.92, 4.08, 8.54], [-1.92, 2.71, 10.45], [-3.84, 4.07, 10.42], [-3.84, 1.35, 10.42], [-3.84, 0.0, 12.35], [-1.92, 1.36, 12.35], [-1.92, 4.07, 12.35], [-1.92, 2.71, 14.27], [-3.84, 4.07, 14.27], [-3.84, 1.36, 14.27], [-3.84, 0.0, 16.19], [-1.92, 1.36, 16.19], [-1.92, 4.07, 16.19], [-1.92, 2.71, 18.1], [-3.84, 4.07, 18.1], [-3.84, 1.36, 18.1], [-3.83, 5.43, 19.97], [-1.88, 1.32, 20.11], [-1.91, 4.05, 20.02], [-1.89, 2.62, 22.0], [-3.81, 4.0, 21.84], [-3.96, 1.31, 21.92], [-3.74, 5.32, 23.65], [-1.94, 1.15, 23.76], [-2.03, 3.9, 23.85], [-5.75, 2.71, 6.76], [-7.67, 4.0, 6.58], [-7.67, 1.43, 6.57], [-7.67, 5.43, 8.43], [-5.75, 1.35, 8.54], [-5.75, 4.08, 8.54], [-5.76, 2.71, 10.45], [-7.67, 4.07, 10.42], [-7.67, 1.35, 10.42], [0.0, 0.0, 12.35], [-5.76, 1.36, 12.35], [-5.76, 4.07, 12.35], [-5.76, 2.71, 14.27], [0.0, 4.07, 14.27], [-7.67, 1.36, 14.27], [-7.67, 0.0, 16.19], [-5.76, 1.36, 16.19], [-5.76, 4.07, 16.19], [-5.76, 2.71, 18.1], [-7.67, 4.07, 18.1], [0.0, 1.36, 18.1], [-7.67, 5.42, 20.03], [-5.8, 1.41, 20.03], [-5.76, 4.12, 20.03], [-5.77, 2.82, 21.9], [-0.07, 4.02, 21.95], [-7.44, 1.31, 22.25], [-0.21, 5.2, 24.05], [-4.34, 2.32, 24.32], [-5.79, 4.47, 23.71], [-4.02, 0.13, 45.27], [-2.38, 2.71, 44.58], [-3.69, 1.76, 45.1], [-3.07, 4.34, 44.73], [-0.9, 2.21, 44.91], [-5.61, 0.27, 44.71], [-6.15, 3.05, 44.36], [-5.13, 1.83, 44.08], [-6.04, 4.52, 43.55], [-3.15, 4.47, 42.93], [-0.05, 2.73, 43.59], [-7.58, 4.38, 42.87], [-2.39, 2.99, 42.76], [-4.72, 1.76, 42.4], [-4.76, 4.52, 42.39], [-2.3, 0.36, 42.36], [-7.46, 1.62, 42.24], [-0.65, 0.14, 41.91], [-3.11, 1.77, 41.84], [-6.04, 1.79, 41.31], [-5.03, 4.51, 40.71], [-5.92, 0.45, 40.26], [-5.95, 3.14, 40.27], [-0.86, 5.28, 40.18], [-3.02, 1.7, 40.12], [-3.56, 4.4, 39.81], [-2.41, 0.2, 39.52], [-7.2, 0.2, 39.15], [-3.36, 2.91, 38.96], [-6.24, 2.91, 38.59], [-7.4, 1.69, 38.3], [-6.86, 4.41, 37.99], [-4.69, 2.57, 37.93], [-2.08, 0.44, 37.83], [-2.1, 3.16, 37.81], [-1.16, 1.81, 37.37], [-2.18, 4.53, 36.78], [-6.94, 4.53, 36.27], [-4.5, 2.89, 36.24], [-3.69, 4.39, 35.97], [-6.11, 3.15, 35.69], [-0.88, 1.82, 35.66], [-0.88, 4.53, 35.66], [-6.11, 0.43, 35.62], [-3.69, 1.68, 35.35], [-4.5, 0.18, 35.07], [-6.94, 1.82, 35.05], [-2.18, 1.81, 34.53], [-1.16, 4.52, 33.95], [-2.1, 0.44, 33.51], [-2.08, 3.15, 33.48], [-4.69, 5.28, 33.39], [-6.86, 1.7, 33.33], [-7.4, 4.4, 33.01], [-6.24, 0.2, 32.72], [-3.36, 0.2, 32.35], [-7.2, 2.91, 32.16], [-2.41, 2.91, 31.79], [-3.56, 1.69, 31.51], [-2.98, 4.43, 31.19], [-0.85, 2.58, 31.12], [-5.95, 0.43, 31.05], [-5.92, 3.17, 31.06], [-5.02, 1.8, 30.61], [-6.03, 4.51, 30.0], [-3.09, 4.49, 29.46], [-0.65, 2.87, 29.4], [-7.47, 4.34, 29.07], [-2.29, 3.07, 28.95], [-4.75, 1.8, 28.94], [-4.71, 4.48, 28.91], [-2.37, 0.28, 28.53], [-7.57, 1.68, 28.45], [-0.08, 0.06, 27.75], [-3.15, 1.78, 28.34], [-6.01, 1.81, 27.76], [-5.12, 4.52, 27.22], [-6.16, 0.33, 26.96], [-5.62, 2.99, 26.62], [-0.92, 5.08, 26.35], [-3.14, 1.64, 26.61], [-3.71, 4.45, 26.16], [-2.45, 0.03, 26.72], [-4.09, 2.78, 25.85]], "relaxed_positions_A": [[-1.92, 2.71, 6.76], [-3.83, 4.0, 6.58], [-3.83, 1.43, 6.57], [-3.84, 5.43, 8.43], [-1.92, 1.35, 8.54], [-1.92, 4.08, 8.54], [-1.92, 2.71, 10.45], [-3.84, 4.07, 10.42], [-3.84, 1.35, 10.42], [-3.84, 0.0, 12.35], [-1.92, 1.36, 12.35], [-1.92, 4.07, 12.35], [-1.92, 2.71, 14.27], [-3.84, 4.07, 14.27], [-3.84, 1.36, 14.27], [-3.84, 0.0, 16.19], [-1.92, 1.36, 16.19], [-1.92, 4.07, 16.19], [-1.92, 2.71, 18.1], [-3.84, 4.07, 18.1], [-3.84, 1.36, 18.1], [-3.83, 5.43, 19.98], [-1.88, 1.33, 20.08], [-1.91, 4.06, 19.99], [-1.89, 2.62, 21.99], [-3.79, 4.0, 21.82], [-3.96, 1.31, 21.9], [-3.73, 5.32, 23.66], [-1.91, 1.14, 23.7], [-2.01, 3.91, 23.81], [-5.75, 2.71, 6.76], [-7.67, 4.0, 6.58], [-7.67, 1.43, 6.57], [-7.67, 5.43, 8.43], [-5.75, 1.35, 8.54], [-5.75, 4.08, 8.54], [-5.76, 2.71, 10.45], [-7.67, 4.07, 10.42], [-7.67, 1.35, 10.42], [0.0, 0.0, 12.35], [-5.76, 1.36, 12.35], [-5.76, 4.07, 12.35], [-5.76, 2.71, 14.27], [0.0, 4.07, 14.27], [-7.67, 1.36, 14.27], [-7.67, 0.0, 16.19], [-5.76, 1.36, 16.19], [-5.76, 4.07, 16.19], [-5.76, 2.71, 18.1], [-7.67, 4.07, 18.1], [0.0, 1.36, 18.1], [-7.66, 5.42, 20.07], [-5.78, 1.4, 20.0], [-5.76, 4.11, 20.01], [-5.76, 2.82, 21.9], [-0.06, 4.0, 21.92], [-7.44, 1.3, 22.18], [-0.18, 5.19, 24.09], [-4.34, 2.32, 24.28], [-5.78, 4.5, 23.63], [-4.04, 0.12, 45.25], [-2.41, 2.7, 44.56], [-3.72, 1.74, 45.08], [-3.1, 4.33, 44.71], [-0.93, 2.2, 44.89], [-5.63, 0.26, 44.69], [-6.18, 3.04, 44.34], [-5.15, 1.82, 44.06], [-6.06, 4.5, 43.53], [-3.17, 4.46, 42.91], [-0.08, 2.72, 43.57], [-7.61, 4.36, 42.85], [-2.42, 2.98, 42.74], [-4.75, 1.75, 42.38], [-4.78, 4.51, 42.37], [-2.32, 0.35, 42.34], [-7.49, 1.6, 42.22], [-0.67, 0.13, 41.89], [-3.13, 1.76, 41.82], [-6.06, 1.78, 41.29], [-5.05, 4.5, 40.69], [-5.95, 0.43, 40.24], [-5.97, 3.13, 40.25], [-0.88, 5.27, 40.16], [-3.04, 1.69, 40.1], [-3.59, 4.39, 39.79], [-2.43, 0.19, 39.5], [-7.22, 0.19, 39.13], [-3.39, 2.9, 38.94], [-6.27, 2.9, 38.57], [-7.42, 1.68, 38.28], [-6.88, 4.4, 37.97], [-4.72, 2.55, 37.91], [-2.11, 0.43, 37.81], [-2.12, 3.15, 37.79], [-1.19, 1.8, 37.35], [-2.21, 4.52, 36.76], [-6.97, 4.52, 36.25], [-4.52, 2.88, 36.22], [-3.72, 4.38, 35.95], [-6.14, 3.13, 35.67], [-0.9, 1.8, 35.64], [-0.9, 4.52, 35.64], [-6.13, 0.42, 35.6], [-3.72, 1.67, 35.33], [-4.52, 0.17, 35.05], [-6.97, 1.81, 35.03], [-2.21, 1.8, 34.51], [-1.19, 4.51, 33.93], [-2.12, 0.43, 33.49], [-2.11, 3.14, 33.46], [-4.72, 5.27, 33.37], [-6.88, 1.69, 33.31], [-7.43, 4.39, 32.99], [-6.27, 0.19, 32.7], [-3.39, 0.19, 32.33], [-7.22, 2.9, 32.14], [-2.43, 2.9, 31.77], [-3.59, 1.68, 31.49], [-3.01, 4.42, 31.16], [-0.87, 2.58, 31.09], [-5.97, 0.41, 31.02], [-5.95, 3.15, 31.02], [-5.05, 1.79, 30.58], [-6.05, 4.49, 29.97], [-3.12, 4.47, 29.44], [-0.67, 2.85, 29.37], [-7.48, 4.32, 29.02], [-2.31, 3.06, 28.92], [-4.78, 1.79, 28.91], [-4.74, 4.46, 28.87], [-2.4, 0.27, 28.5], [-7.59, 1.66, 28.42], [-0.1, 0.04, 27.72], [-3.18, 1.77, 28.32], [-6.04, 1.8, 27.72], [-5.14, 4.5, 27.18], [-6.19, 0.32, 26.9], [-5.65, 2.98, 26.57], [-0.95, 5.05, 26.32], [-3.17, 1.63, 26.57], [-3.73, 4.44, 26.11], [-2.48, 0.02, 26.71], [-4.11, 2.77, 25.82]], "largest_force_eV_per_A": 0.027}, "notes_on_the_results": {"warnings": ["Alone, the slab of Si₃N₄ has states deep in its gap, as a face that isn't fully reconstructed does. Its bare levels, the dipole and the work may therefore be far from a real surface's, and so may the line-up where the crystals hardly bond.", "The joined cell has rearranged, moving an atom of F in CaF₂ by 1.8 Å, and another search could end elsewhere."]}, "run_times": ["structure search with the learned potential PET-MAD and D3 (144 atoms): 681 s on 16 vCPUs (AMD EPYC).", "r²SCAN+rVV10 potentials and edges of a bulk crystal in our DFT code, 2 runs (3 to 28 atoms): 8 to 9 s each on 16 vCPUs (AMD EPYC, Intel Xeon).", "HSE06 band edges of a bulk crystal in our DFT code, 2 runs (3 to 28 atoms): 5 to 12 s each on 16 vCPUs (AMD EPYC, Intel Xeon).", "r²SCAN+rVV10 relaxation of a slab in our DFT code, 5 runs (60 to 144 atoms): 43 to 516 s each on 16 vCPUs (AMD EPYC).", "r²SCAN+rVV10 single point of a slab in our DFT code, 5 runs (60 to 144 atoms): 31 to 153 s each on 16 vCPUs (AMD EPYC)."]}